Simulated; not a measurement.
{"material": "F-43m AgI(110) on Pmn2₁ AgCd₂GaS₄(100)", "family": "junctions of semiconductors and insulators", "design": {"substrate": "AgCd2GaS4", "film": "AgI", "fit": 1}, "method": "One abrupt interface between two stoichiometric slabs in vacuum, at 0 K, with the film strained to the substrate. Indices are on the axes of each space group's standard setting. Each crystal was relaxed beforehand in r²SCAN+rVV10 in VASP. The learned potential PET-MAD ranked its faces and endings, and with D3 chose the arrangement, and but for magnetic metals and some other magnets set the film's thinning and inner displacements and each slab's far face, which DFT holds as they are. r²SCAN+rVV10 in our DFT code (PAW, 480 eV, dipole correction) relaxed up to 6 Å on each side of the interface, and the same atoms of each slab alone, for up to three pairs of endings. The values are those of the pair with the highest work of separation less the cost of its two cuts, which is the potential's less what the bare slabs gain in DFT. Band edges are those of the unstrained bulk crystals in HSE06, plus any spin–orbit shift from r²SCAN in VASP, lined up by the atoms' potentials in each slab's middle, and followed to the interface along any field there.", "check_against_measurements": {"summary": "The valence offsets were compared with published measurements on 103 pairs, whatever face was measured, and the conduction offsets on 40, many of them derived from measured gaps. They were 0.91 and 0.93 eV off (root mean square). Half of the valence offsets were within 0.38 eV, but 19 missed by over 1 eV, and the worst by 3.9 eV. Sorted afterwards, those with a face that is said to be made neutral by a partly filled plane, or with a warning of a field, did no better than predicting no change, and those with a gap of over 6 eV were about 1.2 eV off. The work and the dipole are unchecked. About a fifth of the library was added after this comparison: most of its magnets, ordered alloys and semimetals, every crystal of over 24 atoms, and those with Pr, Nd or a noble gas.", "properties": {"valence offset": {"bar": "missed, with a mean error in a change of 0.92 eV, against a bar of 0.35 and 1.76 for predicting no change", "least_change_taken_as_resolved": "0.95 eV"}, "conduction offset": {"bar": "missed, with a mean error in a change of 0.70 eV, against a bar of 0.35 and 1.42 for predicting no change", "least_change_taken_as_resolved": "0.95 eV"}}}, "known_limit": "Our DFT code often warns that a k-mesh, which is shifted off Γ, lacks the crystal's symmetry. For 107 bulk crystals with that warning, the HSE06 gaps were within 0.1 eV of VASP's. Its effect on the slabs is untested.", "warnings": ["Nothing tests how far the two crystals would react in time, or whether this interface could be grown. Other faces, endings or oxygen contents can give very different values."], "caution": "Some of these results are doubtful; see the notes after them.", "substrate": {"formula": "AgCd2GaS4", "space_group": "Pmn2_1", "lattice_lengths_A": [8.135, 6.902, 6.609], "face": "(100)", "cells_in_the_ending": 1, "outer_planes_before_relaxing": "Cd₂S₂, AgGaS₂ at 2.2 Å", "on_the_relaxed_bare_face": "each element's outermost atom lies at a depth of 0.0 Å for S, 0.9 Å for Cd, 2.3 Å for Ag and 2.4 Å for Ga", "hse06_gap_eV": 2.23, "r2scan_rvv10_gap_without_spin_orbit_coupling_eV": 1.56, "spin_orbit_coupling_included": true, "bare_ionisation_energy_eV": 6.57, "bare_electron_affinity_eV": 4.34}, "film": {"formula": "AgI", "space_group": "F-43m", "lattice_lengths_A": [6.512, 6.512, 6.512], "face": "(110)", "cells_in_the_ending": 1, "outer_planes_before_relaxing": "AgI, AgI at 2.3 Å", "on_the_relaxed_bare_face": "each element's outermost atom lies at a depth of 0.0 Å for I and 1.3 Å for Ag", "note": "The lattice lengths are the unstrained crystal's, and the bare levels the strained film's.", "hse06_gap_eV": 2.28, "r2scan_rvv10_gap_without_spin_orbit_coupling_eV": 1.75, "spin_orbit_coupling_included": true, "bare_ionisation_energy_eV": 6.22, "bare_electron_affinity_eV": 3.94}, "fit": "3 cells of AgI(110) on 2 of AgCd₂GaS₄(100), with [001] along [001], in 91.2 Å² and 144 atoms; the film is strained by +1.5% and −0.1% in the plane and −1.0% along its normal", "values": {"valence_offset_eV": 0.73, "conduction_offset_eV": 0.78, "work_of_separation_J_per_m2": 0.31, "shortest_distance_across_A": 2.46, "interface_dipole_eV": 0.38, "alignment": "staggered (type II), with the lower conduction edge in AgCd₂GaS₄ and the higher valence edge in AgI"}, "standard_errors": {}, "definitions": {"valence_offset_eV": "The film's valence edge less the substrate's.", "conduction_offset_eV": "The film's conduction edge less the substrate's.", "work_of_separation_J_per_m2": "The energy to part the interface into two relaxed slabs, with the film still strained.", "shortest_distance_across_A": "The shortest distance between an atom of the substrate and one of the film.", "interface_dipole_eV": "How far joining raises the film's levels against the substrate's, from where a common vacuum level puts them."}, "search": ["the learned potential PET-MAD, with D3's dispersion, relaxed 32 placings of 2 pairs of endings, and has a work of separation of 0.32 J/m² for this one", "AgCd₂GaS₄ ends, before relaxing and in one cell of its face, in Cd₂S₂, AgGaS₂ at 2.2 Å", "AgI ends, before relaxing and in one cell of its face, in AgI, AgI at 2.3 Å"], "other_endings": ["in the same DFT with AgCd₂GaS₄ ending in AgGaS₂, Cd₂S₂ at 2.0 Å, which ranks 0.04 J/m² behind: valence offset +0.79 eV, conduction offset +0.84 eV, dipole +0.41 eV and work of separation 0.27 J/m², with a bare ionisation energy of 6.60 eV for AgCd₂GaS₄ and Ag–S nearest across (its joined cell's furthest atom, of I, moved 1.40 Å; less sure, for a rearranged joined cell and a rearranged bare slab)"], "bonding": "shortest distance across 2.46 Å (Ag–S, the film's atom first); contacts within 1.17 times their covalent radii and 0.7 Å of both atoms' shortest: Ag–S 3.3 per nm² at 2.46–2.86 Å, I–Cd 2.2 per nm² at 2.95–2.96 Å, Ag–Cd 1.1 per nm² at 3.05 Å", "structure": {"cell_A": [[6.609, 0.0, 0.0], [0.0, 13.805, 0.0], [0.0, 0.0, 56.0]], "symbols": "Ag Ga S S S Cd Cd S Ag Ga S S S Cd Cd S Ag Ga S S S Cd Cd S Ag Ga S S S Cd Cd S Ag Ga S S S Cd Cd S Ag Ga S S S Cd Cd S Ag Ga S S S Cd Cd S Ag Ga S S S Cd Cd S Ag Ga S S S Cd Cd S Ag Ga S S S Cd Cd S Ag Ga S S S Cd Cd S Ag Ga S S S Cd Cd S Ag I Ag I Ag I Ag I Ag I Ag I Ag I Ag I Ag I Ag I Ag I Ag I Ag I Ag I Ag I Ag I Ag I Ag I Ag I Ag I Ag I Ag I Ag I Ag I", "substrate_atoms": 96, "positions_from_the_learned_potential_A": [[3.53, 6.31, 8.15], [0.28, 0.88, 8.17], [5.91, 5.94, 7.54], [2.26, 1.44, 7.44], [5.86, 2.23, 9.62], [0.03, 4.65, 9.57], [3.3, 2.23, 9.6], [2.57, 4.67, 9.83], [0.05, 1.03, 11.79], [3.32, 5.68, 11.72], [2.58, 0.95, 11.69], [5.6, 5.62, 11.7], [2.57, 4.67, 13.61], [3.33, 2.24, 13.73], [0.03, 4.66, 13.77], [5.87, 2.24, 13.89], [3.31, 5.79, 15.78], [0.01, 1.21, 15.78], [5.85, 5.97, 15.78], [2.29, 1.23, 15.78], [5.87, 2.24, 17.68], [0.03, 4.66, 17.79], [3.33, 2.24, 17.84], [2.57, 4.67, 17.95], [0.01, 1.11, 19.85], [3.32, 5.69, 19.85], [2.54, 0.93, 19.85], [5.59, 5.68, 19.85], [2.57, 4.67, 21.75], [3.33, 2.24, 21.86], [0.03, 4.66, 21.91], [5.87, 2.24, 22.02], [3.31, 5.79, 23.92], [0.01, 1.21, 23.92], [5.85, 5.97, 23.92], [2.29, 1.23, 23.92], [5.88, 2.25, 25.81], [0.04, 4.68, 25.91], [3.33, 2.2, 25.98], [2.58, 4.62, 26.03], [0.01, 1.15, 27.97], [3.34, 5.55, 27.97], [2.56, 0.88, 27.97], [5.64, 5.63, 28.02], [2.61, 4.51, 29.81], [3.51, 2.17, 29.94], [0.2, 3.98, 29.48], [5.92, 1.85, 30.33], [3.53, 13.21, 8.15], [0.28, 7.78, 8.17], [5.91, 12.84, 7.54], [2.26, 8.34, 7.44], [5.86, 9.13, 9.62], [0.03, 11.56, 9.57], [3.3, 9.13, 9.6], [2.57, 11.57, 9.83], [0.05, 7.93, 11.79], [3.32, 12.59, 11.72], [2.58, 7.85, 11.69], [5.6, 12.52, 11.7], [2.57, 11.57, 13.61], [3.33, 9.15, 13.73], [0.03, 11.56, 13.77], [5.87, 9.14, 13.89], [3.31, 12.69, 15.78], [0.01, 8.12, 15.78], [5.85, 12.88, 15.78], [2.29, 8.13, 15.78], [5.87, 9.14, 17.68], [0.03, 11.56, 17.79], [3.33, 9.15, 17.84], [2.57, 11.57, 17.95], [0.01, 8.01, 19.85], [3.32, 12.59, 19.85], [2.54, 7.83, 19.85], [5.59, 12.58, 19.85], [2.57, 11.57, 21.75], [3.33, 9.15, 21.86], [0.03, 11.56, 21.91], [5.87, 9.14, 22.02], [3.31, 12.69, 23.92], [0.01, 8.12, 23.92], [5.85, 12.88, 23.92], [2.29, 8.13, 23.92], [5.86, 9.14, 25.82], [0.02, 11.57, 25.91], [3.31, 9.04, 26.03], [2.57, 11.49, 26.06], [6.6, 8.06, 27.99], [3.31, 12.53, 27.94], [2.55, 7.73, 28.05], [5.6, 12.55, 28.02], [2.55, 11.54, 29.84], [3.41, 9.13, 29.97], [0.15, 10.93, 29.53], [5.83, 8.82, 30.3], [4.61, 9.98, 47.19], [5.42, 7.68, 48.56], [0.34, 7.62, 46.24], [2.05, 9.93, 46.02], [3.83, 9.9, 43.81], [5.47, 7.6, 43.81], [0.52, 7.6, 41.54], [2.16, 9.9, 41.53], [3.83, 9.9, 39.26], [5.47, 7.6, 39.26], [0.52, 7.6, 36.98], [2.16, 9.9, 36.98], [3.97, 10.34, 34.83], [5.24, 7.7, 34.89], [6.48, 7.6, 32.33], [2.28, 9.33, 32.72], [4.61, 0.78, 47.19], [5.42, 12.28, 48.56], [0.34, 12.22, 46.24], [2.05, 0.72, 46.02], [3.83, 0.7, 43.81], [5.47, 12.2, 43.81], [0.52, 12.2, 41.54], [2.16, 0.7, 41.53], [3.83, 0.7, 39.26], [5.47, 12.2, 39.26], [0.52, 12.2, 36.98], [2.16, 0.7, 36.98], [3.87, 0.32, 34.7], [5.91, 12.24, 34.36], [2.59, 12.08, 32.67], [2.3, 1.0, 32.42], [4.61, 5.38, 47.19], [5.42, 3.08, 48.56], [0.34, 3.02, 46.24], [2.05, 5.32, 46.02], [3.83, 5.3, 43.81], [5.47, 3.0, 43.81], [0.52, 3.0, 41.54], [2.16, 5.3, 41.53], [3.83, 5.3, 39.26], [5.47, 3.0, 39.26], [0.52, 3.0, 36.98], [2.16, 5.3, 36.98], [3.77, 5.31, 34.56], [5.22, 2.9, 34.88], [6.55, 3.05, 32.4], [1.39, 5.35, 33.01]], "relaxed_positions_A": [[3.53, 6.31, 8.15], [0.28, 0.88, 8.17], [5.91, 5.94, 7.54], [2.26, 1.44, 7.44], [5.86, 2.23, 9.62], [0.03, 4.65, 9.57], [3.3, 2.23, 9.6], [2.57, 4.67, 9.83], [0.05, 1.03, 11.79], [3.32, 5.68, 11.72], [2.58, 0.95, 11.69], [5.6, 5.62, 11.7], [2.57, 4.67, 13.61], [3.33, 2.24, 13.73], [0.03, 4.66, 13.77], [5.87, 2.24, 13.89], [3.31, 5.79, 15.78], [0.01, 1.21, 15.78], [5.85, 5.97, 15.78], [2.29, 1.23, 15.78], [5.87, 2.24, 17.68], [0.03, 4.66, 17.79], [3.33, 2.24, 17.84], [2.57, 4.67, 17.95], [0.01, 1.11, 19.85], [3.32, 5.69, 19.85], [2.54, 0.93, 19.85], [5.59, 5.68, 19.85], [2.57, 4.67, 21.75], [3.33, 2.24, 21.86], [0.03, 4.66, 21.91], [5.87, 2.24, 22.02], [3.31, 5.79, 23.92], [0.01, 1.21, 23.92], [5.85, 5.97, 23.92], [2.29, 1.23, 23.92], [5.88, 2.24, 25.82], [0.05, 4.68, 25.91], [3.34, 2.21, 25.99], [2.58, 4.63, 26.03], [0.02, 1.14, 27.99], [3.35, 5.55, 27.97], [2.56, 0.87, 27.97], [5.64, 5.62, 28.02], [2.62, 4.5, 29.8], [3.5, 2.14, 29.98], [0.19, 4.0, 29.52], [5.91, 1.85, 30.34], [3.53, 13.21, 8.15], [0.28, 7.78, 8.17], [5.91, 12.84, 7.54], [2.26, 8.34, 7.44], [5.86, 9.13, 9.62], [0.03, 11.56, 9.57], [3.3, 9.13, 9.6], [2.57, 11.57, 9.83], [0.05, 7.93, 11.79], [3.32, 12.59, 11.72], [2.58, 7.85, 11.69], [5.6, 12.52, 11.7], [2.57, 11.57, 13.61], [3.33, 9.15, 13.73], [0.03, 11.56, 13.77], [5.87, 9.14, 13.89], [3.31, 12.69, 15.78], [0.01, 8.12, 15.78], [5.85, 12.88, 15.78], [2.29, 8.13, 15.78], [5.87, 9.14, 17.68], [0.03, 11.56, 17.79], [3.33, 9.15, 17.84], [2.57, 11.57, 17.95], [0.01, 8.01, 19.85], [3.32, 12.59, 19.85], [2.54, 7.83, 19.85], [5.59, 12.58, 19.85], [2.57, 11.57, 21.75], [3.33, 9.15, 21.86], [0.03, 11.56, 21.91], [5.87, 9.14, 22.02], [3.31, 12.69, 23.92], [0.01, 8.12, 23.92], [5.85, 12.88, 23.92], [2.29, 8.13, 23.92], [5.86, 9.13, 25.82], [0.03, 11.57, 25.92], [3.32, 9.04, 26.04], [2.57, 11.49, 26.05], [6.59, 8.04, 28.0], [3.31, 12.53, 27.93], [2.55, 7.72, 28.06], [5.61, 12.54, 28.02], [2.55, 11.54, 29.83], [3.4, 9.12, 30.0], [0.14, 10.95, 29.57], [5.83, 8.82, 30.29], [4.59, 9.97, 47.17], [5.4, 7.66, 48.53], [0.32, 7.6, 46.22], [2.03, 9.91, 46.0], [3.81, 9.89, 43.79], [5.45, 7.59, 43.79], [0.5, 7.59, 41.52], [2.14, 9.89, 41.51], [3.81, 9.89, 39.24], [5.45, 7.59, 39.24], [0.5, 7.59, 36.96], [2.14, 9.89, 36.96], [3.96, 10.38, 34.84], [5.21, 7.7, 34.88], [6.45, 7.63, 32.35], [2.28, 9.33, 32.73], [4.59, 0.77, 47.17], [5.4, 12.27, 48.53], [0.32, 12.2, 46.22], [2.03, 0.71, 46.0], [3.81, 0.68, 43.79], [5.45, 12.19, 43.79], [0.5, 12.19, 41.52], [2.14, 0.69, 41.51], [3.81, 0.68, 39.24], [5.45, 12.19, 39.24], [0.5, 12.19, 36.96], [2.14, 0.69, 36.96], [3.85, 0.26, 34.72], [5.91, 12.24, 34.32], [2.65, 12.08, 32.64], [2.28, 0.99, 32.43], [4.59, 5.37, 47.17], [5.4, 3.06, 48.53], [0.32, 3.0, 46.22], [2.03, 5.31, 46.0], [3.81, 5.29, 43.79], [5.45, 2.99, 43.79], [0.5, 2.99, 41.52], [2.14, 5.29, 41.51], [3.81, 5.29, 39.24], [5.45, 2.99, 39.24], [0.5, 2.99, 36.96], [2.14, 5.29, 36.96], [3.77, 5.3, 34.56], [5.19, 2.88, 34.87], [6.54, 3.06, 32.41], [1.39, 5.36, 32.98]], "largest_force_eV_per_A": 0.03}, "notes_on_the_results": {"warnings": ["The joined cell has rearranged, moving an atom of Ag in AgI by 2.2 Å, and another search could end elsewhere.", "Alone, the slab of AgI has rearranged, moving an atom of Ag by 1.6 Å. Its bare levels are that slab's, and the work is measured against it."]}, "run_times": ["structure search with the learned potential PET-MAD and D3 (144 atoms): 258 s on 16 vCPUs (AMD EPYC).", "r²SCAN+rVV10 potentials and edges of a bulk crystal in our DFT code, 2 runs (2 to 16 atoms): 6 to 10 s each on 16 vCPUs (AMD EPYC).", "HSE06 band edges of a bulk crystal in our DFT code, 2 runs (2 to 16 atoms): 8 to 14 s each on 16 vCPUs (AMD EPYC).", "r²SCAN+rVV10 relaxation of a slab in our DFT code, 5 runs (48 to 144 atoms): 66 to 907 s each on 16 vCPUs (AMD EPYC, Intel Xeon).", "r²SCAN+rVV10 single point of a slab in our DFT code, 5 runs (48 to 144 atoms): 60 to 336 s each on 16 vCPUs (AMD EPYC, Intel Xeon)."]}